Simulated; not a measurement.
{"formula": "Na3Y2(BO3)3", "space_group": "Amm2", "property": "band gap", "method": {"name": "HSE06, without phonons or spin–orbit coupling, but for the values that name the coupling", "program": "dft", "known_error": "In our tests on crystals other than halides to which it gave 4 to 6 eV, HSE06 missed 14 measured band gaps by 0.4 eV on average, nearly always too narrow, and 28 edges of absorption by as much, either way."}, "values": {"band_gap_eV": 5.65, "gap_type": "direct", "valence_top_at": "Γ", "conduction_bottom_at": "Γ", "least_direct_gap_eV": 5.65, "band_gap_with_spin_orbit_eV": 5.65}, "structure": {"cell": {"a": 5.059, "b": 10.964, "c": 6.768}, "sites": [["Na", "2a", 0, 0, 0], ["Na", "2a", 0, 0, 0.4494], ["Na", "2b", 0.5, 0, 0.6959], ["Y", "4e", 0.5, 0.2101, 0.333], ["B", "2b", 0.5, 0, 0.1122], ["B", "4d", 0, 0.2235, 0.6558], ["O", "2b", 0.5, 0, 0.3172], ["O", "4d", 0, 0.1619, 0.2342], ["O", "4e", 0.5, 0.1089, 0.0145], ["O", "8f", 0.2377, 0.1646, 0.6247]], "relaxed_in": "r²SCAN", "starting_structure": "a guess, made by putting other elements into another crystal's structure, and relaxing or resizing it with learned potentials"}, "ground_state": {"method": "r²SCAN", "program": "dft", "energy_above_hull_meV_per_atom": 12, "band_gap_eV": 4.63, "magnetic_order": "none"}, "notes_on_the_results": {"notes": ["Spin–orbit coupling doesn't change the gap in r²SCAN on this structure, and so is taken not to change HSE06's."]}, "run_times": {"this_property": ["HSE06 single point with band energies (17 atoms, 36 k-points, bands at 4 k-points): 21 s on 16 vCPUs (Intel Xeon).", "r²SCAN+SOC single point with band energies (17 atoms, 75 k-points, with a search for the band edges over many further k-points): 43 s on 16 vCPUs (Intel Xeon).", "Together these used 17 vCPU-minutes.", "Of these, the runs added for a study of the band edges with spin–orbit coupling (methods run: r²SCAN+SOC) used 11 vCPU-minutes.", "A calculation may also rest on runs that weren't added for it."]}}